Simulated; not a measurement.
{"reaction": "Ru(Me-amd)2(CO) + NH3 → RuH(Me-amd)2(NH2)(CO)", "what": "Oxidative addition in the gas: the metal inserts into the N–H bond of NH3.", "abbreviations": {"Me-amd": "N,N'-dimethylacetamidinate, C4H9N2"}, "about": "One reaction of two uncharged molecules in the gas. The first is a precursor for atomic layer or chemical vapour deposition, a fragment of one or the product of its earlier exchanges, and the other a co-reactant, etchant, by-product or radical that it may meet. Such reactions run where doses overlap, and are only analogues of those on a surface. The reaction was listed by rule, so the same pair may react faster in another way, and its molecules may never have been made. Each is taken as a monomer, though some, such as BH3 and many of Al's, dimerise. Formulas show which atoms are joined, and no multiple bonds.", "method": {"program": "PySCF 2.15.1, in Gaussian basis sets with density fitting. Elements beyond Kr have scalar-relativistic core potentials, and lighter ones no relativity.", "search": "The learned potential OrbMol-v2 searched each molecule's shapes, conformers and spins. It sought the path from random guesses with the bonds half made, and by drawing the free molecules together, and followed each saddle down on both sides. Isomers of one complex are taken to interconvert freely.", "structures": "The lowest few forms of each molecule and the lowest path's saddles were relaxed in ωB97X-D3(BJ), in def2-TZVP with def2-SVP on C and H. So were that path's intermediates, and the reactants' complex and the deepest one where the potential binds them by over 34 kJ/mol, in one whole spin. That functional also gave the harmonic vibrations (by finite differences), the dipoles, the Mayer bond orders and the Hirshfeld charges, whose free atoms are spherical, spin-restricted Hartree–Fock ones.", "energies": "Single points on those structures in def2-TZVPD, with no counterpoise correction. ωB97M-V is the main method, and each molecule has the spin that is lowest in it. Open shells are unrestricted, and so is a singlet saddle, pair's complex or molecule with a partly filled d shell, where ωB97X-D3(BJ) finds that lower. Those states were tested for stability only in that functional, from which the others start. The d⁰ molecules of Cr, Ru and Os were tested too, unless a doubt says otherwise, but are taken as open shells only where all four functionals prefer that by 8 kJ/mol or more, since exact exchange favours it. Other singlet molecules are restricted and untested. r²SCAN has no exact exchange, and usually puts barriers too low. Spin–orbit coupling is left out, but for the levels of free O, OH and halogen atoms, which are from separate first-order PBE0 runs in our DFT code.", "thermal_terms": "Ideal gases at 1 bar, of rigid rotors with unscaled harmonic vibrations, each in one conformer. The entropy of modes under about 100 cm⁻¹ is damped by Grimme's formula. All the methods share these terms.", "rates": "Transition-state theory from the free reactants over each saddle, with Eckart's tunnelling. That is in series with their meeting, as hard spheres 5 Å across, and with the products' parting, by detailed balance with such a meeting (or for a single product, with its falling apart at kT/h). They're forward rates, in the limit of high pressure, with any complex in a steady state. An error of 10 kJ/mol changes one eightfold at 300 °C. The shared entropies' error can be tenfold too, and isn't in the spread."}, "known_errors": ["Against measurements on small molecules, ωB97M-V missed three of our five marks. Its reaction enthalpies are off by 7 kJ/mol on average (8%) in 27 cases with no transition metal, which passed, and by 20 (24%) in 14 with one, which missed. Its 16 rates of abstraction are off threefold on average, which passed. Its 12 other rates are off twentyfold, and their changes between like cases by 106%, which missed. The worst are its only two of transition metals: Ti(NMe2)4 with NH3 is ten million times too slow, for no known reason, and Fe(CO)4 with H2, which changes spin, 20,000 times too fast. Its 20 activation energies are off by 7 kJ/mol (42%), which missed. In that order CCSD(T), which lacks that Ti case, is off by 6%, 16%, elevenfold, eightfold and 21%. Four more cases have no calculated rate. Nearly all the rates are of silanes and germanes, and none is of Mo, W, Ru, Rh or Ir, nor of an exchange between centres, a silylation, an addition to an oxo or a transfer of O.", "In 47 random cases with a rate, most of them small, a separate search from other random starts gave one over ten times higher in 1 (2%), by 300,000 times, and over ten times lower in 2.", "DFT refines only the potential's lowest saddle for a stage, unless that fails. "], "molecules": {"Ru(Me-amd)2(CO)": {"spin": "singlet", "charges_e": ["Ru +0.47"], "dipole_D": 2.3, "symmetry_number": 2}, "NH3": {"spin": "singlet", "reacting_bonds": ["N–H 1.01 Å, order 1.00"], "charges_e": ["N -0.33"], "dipole_D": 1.7, "symmetry_number": 3}, "RuH(Me-amd)2(NH2)(CO)": {"spin": "singlet", "reacting_bonds": ["Ru–N 2.02 Å, order 0.96", "Ru–H 1.55 Å, order 0.85"], "charges_e": ["Ru +0.51"], "dipole_D": 3.12, "symmetry_number": 1}}, "the_parted_bond_in_the_product": "N–H 3.36 Å, order 0.00", "reaction_enthalpy_at_298_K_kJ_mol": {"ωB97M-V": 67.3, "PW6B95-D3(BJ)": 72.0, "PBE0-D3(BJ)": 61.6, "r²SCAN-D4": 33.2, "range": "38.8 kJ/mol, 66% of their mean size", "signs": "agree"}, "of_which_zero_point_kJ_mol": 6.9, "reaction_entropy_at_298_K_J_mol_K": -169.1, "ωB97M-V_reaction_free_energy_at_1_bar_kJ_mol": {"100 °C": 129.7, "200 °C": 145.3, "300 °C": 160.4, "400 °C": 175.2}, "paths": [{"whole_spin": "singlet", "tries": 276, "path": "The lowest found. A lower one may exist.", "stages": [{"saddle_between": "the reactants' complex and the product, by descents on the potential, whose saddle is like this one", "imaginary_mode_cm-1": "529i", "enthalpy_over_the_free_reactants_at_298_K_kJ_mol": {"ωB97M-V": 89.0, "PW6B95-D3(BJ)": 95.7, "PBE0-D3(BJ)": 86.2, "r²SCAN-D4": 60.3, "range": "35.4 kJ/mol, 43% of their mean size", "signs": "agree"}, "of_which_zero_point_kJ_mol": 2.5, "entropy_at_298_K_J_mol_K": -171.1, "parting": ["N–H 1.69 Å, order 0.25"], "forming": ["Ru–N 2.10 Å, order 0.76", "Ru–H 1.56 Å, order 0.70"], "charge_on_the_first_reactants_atoms_e": 0.14, "structure_Å": "Ru 0.00 0.00 0.00; C 2.26 2.40 -0.51; H 1.68 3.19 -1.04; H 3.05 2.91 0.07; H 2.76 1.79 -1.28; N 1.43 1.55 0.30; C 0.84 1.95 1.41; C 1.15 3.24 2.13; H 0.74 4.09 1.55; H 0.72 3.27 3.14; H 2.24 3.38 2.20; N -0.09 1.08 1.76; C -0.99 1.10 2.88; H -0.73 1.89 3.61; H -2.03 1.27 2.56; H -0.96 0.13 3.41; C -1.62 2.80 -0.56; H -2.40 3.20 -1.23; H -0.79 3.53 -0.54; H -2.05 2.77 0.46; N -1.21 1.47 -0.93; C -0.70 1.20 -2.14; C -0.80 2.12 -3.32; H -1.81 2.54 -3.40; H -0.09 2.96 -3.21; H -0.56 1.59 -4.26; N -0.04 0.06 -2.11; C 0.77 -0.49 -3.16; H 1.47 -1.20 -2.69; H 1.37 0.28 -3.69; H 0.17 -1.03 -3.91; C -1.39 -1.22 0.06; O -2.27 -1.96 0.10; N 1.57 -1.38 -0.20; H 1.41 -2.32 0.14; H 0.63 -0.89 1.11; H 2.39 -1.04 0.30"}], "lowest_complexes_found": [{"what": "the reactants' complex", "enthalpy_over_the_free_reactants_at_298_K_kJ_mol": {"ωB97M-V": -105.6, "PW6B95-D3(BJ)": -94.4, "PBE0-D3(BJ)": -97.5, "r²SCAN-D4": -98.2, "range": "11.2 kJ/mol, 11% of their mean size", "signs": "agree"}, "entropy_at_298_K_J_mol_K": -149.2, "parting": ["N–H 1.02 Å, order 0.96"], "forming": ["Ru–N 2.15 Å, order 0.45", "Ru–H 2.56 Å, order 0.03"], "charge_on_the_first_reactants_atoms_e": -0.21}]}], "rates": {"°C": [100, 200, 300, 400], "log10_rate_constant_cm3_per_molecule_and_s": {"ωB97M-V": [-27.6, -24.7, -22.7, -21.3], "PW6B95-D3(BJ)": [-28.5, -25.4, -23.3, -21.8], "PBE0-D3(BJ)": [-27.2, -24.4, -22.4, -21.0], "r²SCAN-D4": [-23.6, -21.5, -20.1, -19.0], "range": [4.9, 3.9, 3.2, 2.8]}, "ωB97M-V_log10_chance_per_collision": [-18.3, -15.5, -13.5, -12.1], "ωB97M-V_limited_at_300_°C_by": "a saddle", "ωB97M-V_tunnelling_factor_at_the_highest_saddle": [1.2, 1.1, 1.1, 1.1]}, "doubts": ["A single product has to lose its energy in collisions, so at a reactor's low pressure the rate can be far lower, or the product may fall apart in another way.", "Some of these results are doubtful; see the notes after them."], "notes_on_the_results": {"doubts": ["In ωB97X-D3(BJ) RuH(Me-amd)2(NH2)(CO) has a singlet form at least 181 kJ/mol lower, in which a new H–N bond has formed and a ligand has left the Ru, so it may not last.", "The product's values are for its lowest isomer, whose new ligands are 140° apart. The path may end in a higher isomer that has them side by side, and no way between the two was sought."]}, "run_times": ["search over shapes, conformers and spins, with the learned potential OrbMol-v2, 2 runs (33 to 37 atoms): 179 to 243 s each on 16 vCPUs (AMD EPYC, Intel Xeon).", "ωB97X-D3(BJ) relaxations and vibrations, and single points in four functionals, in PySCF (33 atoms): 13,255 s on 16 vCPUs (AMD EPYC).", "search over shapes, conformers and spins, with the learned potential OrbMol-v2 (4 atoms): 12 s on 4 vCPUs (AMD EPYC).", "ωB97X-D3(BJ) relaxations and vibrations, and single points in four functionals, in PySCF (4 atoms): 16 s on 4 vCPUs (AMD EPYC).", "ωB97X-D3(BJ) relaxations and vibrations, and single points in four functionals, in PySCF (37 atoms): 9,821 s on 32 vCPUs (AMD EPYC).", "search for a reaction's path, with the learned potential OrbMol-v2, 3 runs (37 atoms): 2,409 to 2,929 s each on 16 vCPUs (AMD EPYC).", "ωB97X-D3(BJ) saddle search and vibrations, and single points in four functionals, in PySCF (37 atoms): 4,696 s on 32 vCPUs (AMD EPYC).", "ωB97X-D3(BJ) relaxation of a complex, its vibrations, and single points in four functionals, in PySCF (37 atoms): 6,885 s on 32 vCPUs (Intel Xeon)."]}